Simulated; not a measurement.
{"formula": "Ag4Al", "space_group": "P2_13", "property": "Bader charges", "method": {"name": "r²SCAN, with Bader's analysis of the density", "program": "our DFT code", "known_error": "In our tests on over 100 crystals, our DFT code's and VASP's mean charges of an element differed by 0.01 e in the median, and by about 0.3 e at most, in perchlorates, where our DFT code's match a calculation with all the electrons."}, "notes": ["Sites are numbered by element in the order of the structure's list, and are given only where an element's atoms differ by 0.05 e or more.", "A Bader charge is not an oxidation state: in a salt it's usually smaller, and in an alloy it also counts how the atoms share the space.", "Our own script averages the atoms' charges, and gives any maximum of the density on a bond between two like atoms of a non-metal or metalloid to those atoms.", "Electrons between the atoms, as in an electride, count as an atom's unless the density has a maximum there."], "caution": "The crystal's structure or ground state is in some doubt; see the notes after the results.", "values": {"mean_charges_e": {"Ag": -0.32, "Al": 1.28}, "charges_of_unlike_sites_e": {"Ag1": -0.75, "Ag2": -0.18}, "mean_basin_volumes_Å3": {"Ag": 18.6, "Al": 9.9}}, "structure": {"cell": {"a": 6.962}, "sites": [["Ag", "4a", 0.0643, 0.0643, 0.0643], ["Ag", "12b", 0.0421, 0.8705, 0.7001], ["Al", "4a", 0.6892, 0.6892, 0.6892]], "relaxed_in": "r²SCAN", "starting_structure": "a guess, made by putting other elements into another crystal's structure, and relaxing or resizing it with learned potentials"}, "ground_state": {"method": "r²SCAN", "program": "our DFT code", "energy_above_hull_meV_per_atom": 0, "magnetic_order": "none"}, "notes_on_the_results": {"notes": ["The remaining notes are on the crystal's structure and ground state.", "Learned potentials relaxed some other structures of this formula and put them higher, and DFT didn't calculate them, so one may still be lower."]}, "run_times": {"this_property": ["Our DFT code, r²SCAN single point with Bader charges (20 atoms, 250 k-points): 72 s on 4 vCPUs (Intel Xeon)."]}}